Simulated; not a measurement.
{"property": "nucleation of a metal on a surface: a small cluster, flat against heaped", "metal": "Pd", "atoms": 4, "substrate": "Ir(111)", "series": ["Pd clusters on Ir(111), by the number of atoms", "Clusters of 4 atoms on Ir(111), by the metal", "Clusters of 4 Pd atoms, by the substrate"], "slab": "The slab was cut from the bulk crystal, and its lowest 32 atoms are held. Its cell has 64 atoms.", "method": "Plane-wave PAW DFT, with a dipole correction, a 3×3 k-mesh and 0.15 eV of Gaussian smearing, from which the energies are extrapolated to none. r²SCAN+rVV10 (cutoff 570 eV) chose the structures. RPBE (420 eV) and PBEsol (420 eV) relaxed those again wherever they give a value, with no wider search. Each of these has its own lattice constant. In the DFT code each final energy had a search for lower electronic states with collinear spins, which doesn't try every magnetic order. There is no spin–orbit, zero-point or thermal term, and no vibrations were calculated. The free atom is in each method's lowest state, which needn't be the real atom's.", "search": "The learned potentials PET-MAD-S v1.6.0 and PET-OMat-S v1.0.0 (with D3) relaxed 200 random, grown and altered starts, and any that split or came within 4.3 Å of its periodic image was dropped. r²SCAN+rVV10 at 450 eV on a 2×2 k-mesh shifted off Γ began to relax 16 of their low structures, and went on with 6, of which 2 had the full settings. A potential also chose some of the relaxations' steps, but every structure here ends on DFT's own forces (at most 0.06 eV/Å, or 0.08 in the other relaxed methods).", "definitions": "A cluster is heaped if an atom sits on top of others, or stands over 1.2 Å above one and clearly further from the slab, so an upright one counts. Any other is called flat, and can be tilted, puckered or even three-dimensional. Either may be a saddle. One under which a bond of the slab has parted counts apart, as reacted. Reactions, alloying and defects weren't searched for. But for their difference, the energies are of the lower of flat and heaped, and a positive binding is a gain.", "known_errors": "This method missed our own marks against measurements. In r²SCAN+rVV10, dimers' binding on metals had a median error of 47% (0.09 eV; always guessing the measured median gives 34%), too strong in 6 of 14, with the right sign in 10 of 11 changes over 0.1 eV. Lone atoms' binding, nearly all on metals, had a median error of 26% (0.53 eV; always guessing the measured median gives 15%), too strong in 21 of 26, with the right sign in 48 of 62 changes over 0.1 eV. Whether the flat cluster of six is the lower gave the observed wetting in 50 of 59 pairs, and wrongly said 'wets' in 9 and 'does not wet' in 0, while guessing that metals alone are wetted gets 50. No nitride, silica or passivated face was among these. A search of twice the effort from another seed, on 25 random pairs of this sort, ended over 0.1 eV lower for 8 of 129 structures and as much higher for 1 (by at most 1.2 eV, or 11% of that one's binding against free atoms). It found 6 forms that the first hadn't, and missed 3. With a denser mesh (and a metal one layer thicker) or a wider sheet, the binding per atom of 12 clusters of four against free atoms moved by at most 0.09 eV (2%). Heaped less flat moved by at most 0.11 eV (10% of its mean size), but for one case whose new search missed the lowest heap, by 2.0 eV.", "doubts": ["Bulk Pd is magnetic in r²SCAN+rVV10 and RPBE, which the real metal isn't."], "energies_eV": {"heaped less flat, for the whole cluster (positive if flat is lower)": {"r²SCAN+rVV10": 1.57, "RPBE": 1.18, "PBEsol": 1.48}, "binding per atom, against lone adatoms": {"r²SCAN+rVV10": 0.23, "RPBE": 0.13, "PBEsol": 0.26}, "binding of the last atom, against a lone adatom": {"r²SCAN+rVV10": 0.36, "RPBE": 0.2, "PBEsol": 0.4}, "energy per atom over the bulk metal": {"r²SCAN+rVV10": 0.2, "RPBE": 0.03, "PBEsol": 0.22}, "binding per atom, against free atoms": {"r²SCAN+rVV10": 4.24, "RPBE": 3.07, "PBEsol": 4.22}, "binding against two clusters, of 2 and 2 atoms": {"r²SCAN+rVV10": 0.54, "RPBE": 0.31, "PBEsol": 0.62}}, "agreement_on_the_sign": {"heaped less flat, for the whole cluster (positive if flat is lower)": "all 3 methods agree", "binding per atom, against lone adatoms": "all 3 methods agree"}, "structures_in_r²SCAN+rVV10": {"surface_cell_ang": [[10.84, 0.0], [5.42, 9.39]], "flat": {"shape": "planar", "raised_atoms": 0, "distances_between_neighbours_ang": [2.77, 2.77, 2.78, 2.78, 2.81], "each_atom's_nearest_in_the_slab_ang": ["Ir 2.63, Ir 2.66, Ir 2.68", "Ir 2.63, Ir 2.63, Ir 2.64", "Ir 2.62, Ir 2.62, Ir 2.66", "Ir 2.63, Ir 2.66, Ir 2.68"], "heights_over_the_clean_slab's_highest_atom_but_H_ang": [2.15, 2.12, 2.13, 2.15], "largest_move_of_a_slab_atom_but_H_ang": 0.05, "bader_charge_e": -0.01, "atoms'_Hirshfeld_moments_muB": [0.0, 0.0, 0.0, 0.0], "moment_of_the_cell_muB": 0.0, "work_function_eV": 4.59, "binding_within_the_cluster_lifted_off_and_frozen_eV": 5.73, "binding_of_that_frozen_cluster_to_the_slab_eV": 11.22, "distance_to_its_periodic_image_ang": 7.1, "atoms_from_its_middle_ang": ["Pd 1.40 0.00 0.01", "Pd 0.00 2.40 -0.02", "Pd 0.00 -2.39 -0.01", "Pd -1.40 0.00 0.01"], "nearest_slab_atoms_ang": ["Ir -1.38 -3.12 -2.12", "Ir 1.38 -3.12 -2.12", "Ir 1.39 1.63 -2.11", "Ir -1.39 1.63 -2.11", "Ir 2.75 -0.75 -2.12", "Ir -2.75 -0.75 -2.12", "Ir 0.00 3.98 -2.13", "Ir 0.00 -0.76 -2.11"]}, "heaped": {"shape": "three-dimensional", "raised_atoms": 1, "distances_between_neighbours_ang": [2.59, 2.59, 2.59, 2.81, 2.81, 2.81], "each_atom's_nearest_in_the_slab_ang": ["Ir 2.61, Ir 2.64, Ir 2.64", "Ir 2.61, Ir 2.64, Ir 2.64", "Ir 2.61, Ir 2.64, Ir 2.64", "Ir 4.41"], "heights_over_the_clean_slab's_highest_atom_but_H_ang": [2.13, 2.13, 2.13, 4.15], "largest_move_of_a_slab_atom_but_H_ang": 0.05, "bader_charge_e": 0.04, "atoms'_Hirshfeld_moments_muB": [0.0, 0.0, 0.0, 0.0], "moment_of_the_cell_muB": 0.0, "work_function_eV": 4.75, "binding_within_the_cluster_lifted_off_and_frozen_eV": 7.27, "binding_of_that_frozen_cluster_to_the_slab_eV": 8.11, "distance_to_its_periodic_image_ang": 8.0, "atoms_from_its_middle_ang": ["Pd -1.41 -0.81 -0.50", "Pd 0.00 1.62 -0.50", "Pd 1.41 -0.81 -0.50", "Pd 0.00 0.00 1.51"], "nearest_slab_atoms_ang": ["Ir 0.00 3.16 -2.61", "Ir 2.74 -1.58 -2.61", "Ir -2.74 -1.58 -2.61", "Ir 0.00 -1.60 -2.60", "Ir -1.39 0.80 -2.60", "Ir 1.39 0.80 -2.60"]}}, "lone_adatom": {"binding_against_the_free_atom_eV": {"r²SCAN+rVV10": 4.01, "RPBE": 2.94, "PBEsol": 3.97}, "in_r²SCAN+rVV10": {"each_atom's_nearest_in_the_slab_ang": ["Ir 2.60, Ir 2.60, Ir 2.60"], "heights_over_the_clean_slab's_highest_atom_but_H_ang": [2.07], "largest_move_of_a_slab_atom_but_H_ang": 0.03, "bader_charge_e": 0.06, "atoms'_Hirshfeld_moments_muB": [0.0], "moment_of_the_cell_muB": 0.0, "work_function_eV": 5.04}}, "free_atom's_unpaired_electrons": {"r²SCAN+rVV10": 0.0, "RPBE": 0.0, "PBEsol": 0.0}, "bulk_metal_cohesive_energy_eV": {"r²SCAN+rVV10": 4.44, "RPBE": 3.09, "PBEsol": 4.44}, "clean_slab_in_r²SCAN+rVV10": {"work_function_eV": 5.57}, "other_runs": "Those of the lone adatom, the clean slab and the other references are in this pair's record of two atoms, and each smaller cluster's in its own.", "run_times": ["search for a cluster's structures on the learned potential PET-MAD-S v1.6.0 (68 atoms): 218 s on 8 vCPUs (Intel Xeon).", "search for a cluster's structures on the learned potential PET-OMat-S v1.0.0 (68 atoms): 211 s on 8 vCPUs (AMD EPYC).", "r²SCAN+rVV10 points of a first look at a cluster (first steps chosen on PET-MAD-S v1.6.0, corrected to them), in the DFT code, 8 runs (68 atoms): 17 to 27 s each on one H100.", "r²SCAN+rVV10 points of a first look at a cluster (first steps chosen on PET-OMat-S v1.0.0, corrected to them), in the DFT code, 8 runs (68 atoms): 16 to 21 s each on one H100.", "r²SCAN+rVV10 points that relax a cluster (first steps chosen on PET-MAD-S v1.6.0, corrected to them), in the DFT code, 2 runs (68 atoms): 33 to 37 s each on one H100.", "r²SCAN+rVV10 points that relax a cluster, with the search for lower states (first steps chosen on PET-OMat-S v1.0.0, corrected to them), in the DFT code (68 atoms): 65 s on one H100.", "r²SCAN+rVV10 points that relax a cluster, with the search for lower states (first steps chosen on PET-MAD-S v1.6.0, corrected to them), in the DFT code (68 atoms): 61 s on one H100.", "RPBE points that relax a cluster, with the search for lower states (first steps chosen on PET-OMat-S v1.0.0, corrected to them), in the DFT code (68 atoms): 32 s on one H100.", "PBEsol points that relax a cluster, with the search for lower states (first steps chosen on PET-OMat-S v1.0.0, corrected to them), in the DFT code (68 atoms): 25 s on one H100.", "r²SCAN+rVV10 single points of a cluster lifted off its slab, with the search for lower states, in the DFT code, 2 runs (4 atoms): 11 to 20 s each on one H100.", "RPBE points that relax a cluster, with the search for lower states (first steps chosen on PET-MAD-S v1.6.0, corrected to them), in the DFT code (68 atoms): 29 s on one H100.", "PBEsol points that relax a cluster, with the search for lower states (first steps chosen on PET-MAD-S v1.6.0, corrected to them), in the DFT code (68 atoms): 27 s on one H100."]}